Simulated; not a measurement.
{"material": "F-43m SiGe(110) on F-43m InSb(110)", "family": "junctions of semiconductors and insulators", "design": {"substrate": "InSb", "film": "SiGe", "fit": 1}, "method": "One abrupt interface between two stoichiometric slabs in vacuum, at 0 K, with the film strained to the substrate. Indices are on the axes of each space group's standard setting. Each crystal was relaxed beforehand in r²SCAN+rVV10 in VASP. The learned potential PET-MAD ranked its faces and endings, and with D3 chose the arrangement, and but for magnetic metals and some other magnets set the film's thinning and inner displacements and each slab's far face, which DFT holds as they are. r²SCAN+rVV10 in our DFT code (PAW, 480 eV, dipole correction) relaxed up to 6 Å on each side of the interface, and the same atoms of each slab alone, for up to three pairs of endings. The values are those of the pair with the highest work of separation less the cost of its two cuts, which is the potential's less what the bare slabs gain in DFT. Band edges are those of the unstrained bulk crystals in HSE06, plus any spin–orbit shift from r²SCAN in VASP, lined up by the atoms' potentials in each slab's middle, and followed to the interface along any field there.", "check_against_measurements": {"summary": "The valence offsets were compared with published measurements on 103 pairs, whatever face was measured, and the conduction offsets on 40, many of them derived from measured gaps. They were 0.91 and 0.93 eV off (root mean square). Half of the valence offsets were within 0.38 eV, but 19 missed by over 1 eV, and the worst by 3.9 eV. Sorted afterwards, those with a face that is said to be made neutral by a partly filled plane, or with a warning of a field, did no better than predicting no change, and those with a gap of over 6 eV were about 1.2 eV off. The work and the dipole are unchecked. About a fifth of the library was added after this comparison: most of its magnets, ordered alloys and semimetals, every crystal of over 24 atoms, and those with Pr, Nd or a noble gas.", "properties": {"valence offset": {"bar": "missed, with a mean error in a change of 0.92 eV, against a bar of 0.35 and 1.76 for predicting no change", "least_change_taken_as_resolved": "0.95 eV"}, "conduction offset": {"bar": "missed, with a mean error in a change of 0.70 eV, against a bar of 0.35 and 1.42 for predicting no change", "least_change_taken_as_resolved": "0.95 eV"}}}, "known_limit": "Our DFT code often warns that a k-mesh, which is shifted off Γ, lacks the crystal's symmetry. For 107 bulk crystals with that warning, the HSE06 gaps were within 0.1 eV of VASP's. Its effect on the slabs is untested.", "warnings": ["Nothing tests how far the two crystals would react in time, or whether this interface could be grown. Other faces, endings or oxygen contents can give very different values."], "caution": "Some of these results are doubtful; see the notes after them.", "substrate": {"formula": "InSb", "space_group": "F-43m", "lattice_lengths_A": [6.528, 6.528, 6.528], "face": "(110)", "cells_in_the_ending": 1, "outer_planes_before_relaxing": "InSb, InSb at 2.3 Å", "on_the_relaxed_bare_face": "each element's outermost atom lies at a depth of 0.0 Å for Sb and 0.8 Å for In", "hse06_gap_eV": 0.09, "r2scan_rvv10_gap_without_spin_orbit_coupling_eV": 0.09, "spin_orbit_coupling_included": true, "bare_ionisation_energy_eV": 4.61, "bare_electron_affinity_eV": 4.52}, "film": {"formula": "SiGe", "space_group": "F-43m", "lattice_lengths_A": [5.53, 5.53, 5.53], "face": "(110)", "cells_in_the_ending": 1, "outer_planes_before_relaxing": "SiGe, SiGe at 2.0 Å", "on_the_relaxed_bare_face": "each element's outermost atom lies at a depth of 0.0 Å for Ge and 0.9 Å for Si", "note": "The lattice lengths are the unstrained crystal's, and the bare levels the strained film's.", "hse06_gap_eV": 1.01, "r2scan_rvv10_gap_without_spin_orbit_coupling_eV": 0.72, "spin_orbit_coupling_included": true, "bare_ionisation_energy_eV": 5.01, "bare_electron_affinity_eV": 4.01}, "fit": "3 cells of SiGe(110) on 2 of InSb(110), with [1-1-2] along [001], in 60.3 Å² and 118 atoms; the film is strained by −3.6% and −3.6% in the plane and +2.6% along its normal", "values": {"valence_offset_eV": 0.43, "conduction_offset_eV": 1.35, "work_of_separation_J_per_m2": 1.44, "shortest_distance_across_A": 2.55, "interface_dipole_eV": 0.84, "alignment": "a broken gap (type III), with the lower conduction edge in InSb and the higher valence edge in SiGe"}, "standard_errors": {"valence_offset_eV": 0.2, "conduction_offset_eV": 0.2, "interface_dipole_eV": 0.2}, "definitions": {"valence_offset_eV": "The film's valence edge less the substrate's.", "conduction_offset_eV": "The film's conduction edge less the substrate's.", "work_of_separation_J_per_m2": "The energy to part the interface into two relaxed slabs, with the film still strained.", "shortest_distance_across_A": "The shortest distance between an atom of the substrate and one of the film.", "interface_dipole_eV": "How far joining raises the film's levels against the substrate's, from where a common vacuum level puts them.", "standard_errors": "Rough allowances for tied endings, a field in a slab, charge in r²SCAN's bands or a semimetal's gap on the k-mesh. They aren't statistical, and leave out the method's own error."}, "search": ["the learned potential PET-MAD, with D3's dispersion, relaxed 32 placings, and has a work of separation of 1.43 J/m² for this one", "InSb ends, before relaxing and in one cell of its face, in InSb, InSb at 2.3 Å", "SiGe ends, before relaxing and in one cell of its face, in SiGe, SiGe at 2.0 Å", "the far face of SiGe, away from the interface, is capped with hydrogen, which the count of atoms includes"], "other_endings": [], "bonding": "shortest distance across 2.55 Å (Si–Sb, the film's atom first); contacts within 1.17 times their covalent radii and 0.7 Å of both atoms' shortest: Si–Sb 3.3 per nm² at 2.55–2.68 Å, Ge–In 3.3 per nm² at 2.56–2.73 Å, Si–In 1.7 per nm² at 2.62 Å, Ge–Sb 1.7 per nm² at 2.73 Å", "structure": {"cell_A": [[0.0, 6.528, 0.0], [-9.231, 0.0, 0.0], [0.0, 0.0, 60.48]], "symbols": "In Sb In Sb In Sb In Sb In Sb In Sb In Sb In Sb In Sb In Sb In Sb In Sb In Sb In Sb In Sb In Sb In Sb In Sb In Sb In Sb Ge Si Ge Si Ge Si Ge Si Ge Si Ge Si Ge Si Ge Si Ge Si Ge Si Ge Si Ge Si H H Ge Si Ge Si Ge Si Ge Si Ge Si Ge Si Ge Si Ge Si Ge Si Ge Si Ge Si Ge Si H H Ge Si Ge Si Ge Si Ge Si Ge Si Ge Si Ge Si Ge Si Ge Si Ge Si Ge Si Ge Si H H", "substrate_atoms": 40, "positions_from_the_learned_potential_A": [[-2.31, 3.73, 7.87], [-4.62, 5.1, 7.06], [-4.61, 6.47, 9.56], [-2.3, 1.58, 9.65], [-2.31, 3.26, 11.93], [-4.62, 4.9, 11.93], [-4.62, 0.0, 14.23], [-2.31, 1.63, 14.23], [-2.31, 3.26, 16.54], [-4.62, 4.9, 16.54], [-4.62, 0.0, 18.85], [-2.31, 1.63, 18.85], [-2.31, 3.26, 21.16], [-4.62, 4.9, 21.16], [-4.62, 0.0, 23.47], [-2.31, 1.63, 23.47], [-2.3, 3.23, 25.76], [-4.58, 5.01, 25.84], [-4.78, 0.42, 27.95], [-2.1, 1.19, 27.79], [-6.93, 3.73, 7.87], [-9.23, 5.1, 7.06], [-9.22, 6.47, 9.56], [-6.92, 1.58, 9.65], [-6.92, 3.26, 11.93], [0.0, 4.9, 11.93], [0.0, 0.0, 14.23], [-6.92, 1.63, 14.23], [-6.92, 3.26, 16.54], [0.0, 4.9, 16.54], [0.0, 0.0, 18.85], [-6.92, 1.63, 18.85], [-6.92, 3.26, 21.16], [0.0, 4.9, 21.16], [0.0, 0.0, 23.47], [-6.92, 1.63, 23.47], [-6.86, 3.41, 25.65], [-0.0, 4.81, 25.72], [-0.53, 5.41, 28.4], [-6.5, 2.68, 28.42], [-2.39, 0.71, 52.22], [-4.73, 0.68, 52.23], [-2.38, 3.98, 50.23], [-1.65, 1.76, 50.23], [-2.39, 0.72, 48.22], [-1.65, 5.03, 48.23], [-2.39, 3.98, 46.22], [-1.65, 1.76, 46.22], [-2.39, 0.72, 44.22], [-1.65, 5.03, 44.22], [-8.54, 1.81, 42.21], [-1.65, 1.76, 42.21], [-2.39, 0.72, 40.2], [-1.65, 5.03, 40.2], [-2.39, 3.98, 38.2], [-1.65, 1.76, 38.2], [-2.39, 0.72, 36.19], [-1.65, 5.03, 36.19], [-2.39, 4.0, 34.19], [-1.66, 1.77, 34.15], [-2.35, 0.78, 32.08], [-1.72, 5.04, 32.15], [-2.37, 4.15, 30.03], [-1.51, 1.99, 30.12], [-1.84, 1.49, 53.42], [-5.27, 6.43, 53.39], [-5.47, 2.89, 52.22], [-7.8, 2.85, 52.23], [-5.46, 6.16, 50.23], [-4.73, 3.93, 50.23], [-5.46, 2.89, 48.22], [-4.72, 0.68, 48.23], [-5.47, 6.16, 46.22], [-4.73, 3.94, 46.22], [-5.47, 2.89, 44.22], [-4.73, 0.67, 44.22], [-2.39, 3.98, 42.21], [-4.73, 3.94, 42.21], [-5.47, 2.89, 40.2], [-4.73, 0.67, 40.2], [-5.47, 6.16, 38.2], [-4.73, 3.94, 38.2], [-5.47, 2.89, 36.19], [-4.73, 0.67, 36.19], [-5.45, 6.14, 34.18], [-4.71, 3.92, 34.19], [-5.41, 2.84, 32.2], [-4.72, 0.6, 32.14], [-5.56, 6.0, 30.21], [-4.78, 3.82, 30.12], [-4.92, 3.67, 53.42], [-8.35, 2.08, 53.39], [-8.55, 5.06, 52.22], [-1.65, 5.03, 52.23], [-8.54, 1.81, 50.23], [-7.8, 6.11, 50.23], [-8.54, 5.07, 48.22], [-7.8, 2.85, 48.23], [-8.54, 1.81, 46.22], [-7.8, 6.11, 46.22], [-8.54, 5.07, 44.22], [-7.8, 2.85, 44.22], [-5.47, 6.16, 42.21], [-7.8, 6.11, 42.21], [-8.54, 5.07, 40.2], [-7.8, 2.85, 40.2], [-8.54, 1.81, 38.2], [-7.8, 6.11, 38.2], [-8.54, 5.07, 36.19], [-7.8, 2.85, 36.19], [-8.55, 1.8, 34.2], [-7.8, 6.11, 34.19], [-8.6, 5.07, 32.22], [-7.75, 2.88, 32.25], [-8.36, 1.83, 30.24], [-7.92, 6.04, 30.18], [-8.0, 5.84, 53.42], [-2.2, 4.26, 53.39]], "relaxed_positions_A": [[-2.31, 3.73, 7.87], [-4.62, 5.1, 7.06], [-4.61, 6.47, 9.56], [-2.3, 1.58, 9.65], [-2.31, 3.26, 11.93], [-4.62, 4.9, 11.93], [-4.62, 0.0, 14.23], [-2.31, 1.63, 14.23], [-2.31, 3.26, 16.54], [-4.62, 4.9, 16.54], [-4.62, 0.0, 18.85], [-2.31, 1.63, 18.85], [-2.31, 3.26, 21.16], [-4.62, 4.9, 21.16], [-4.62, 0.0, 23.47], [-2.31, 1.63, 23.47], [-2.3, 3.23, 25.79], [-4.57, 5.02, 25.84], [-4.81, 0.44, 27.96], [-2.13, 1.17, 27.77], [-6.93, 3.73, 7.87], [-9.23, 5.1, 7.06], [-9.22, 6.47, 9.56], [-6.92, 1.58, 9.65], [-6.92, 3.26, 11.93], [0.0, 4.9, 11.93], [0.0, 0.0, 14.23], [-6.92, 1.63, 14.23], [-6.92, 3.26, 16.54], [0.0, 4.9, 16.54], [0.0, 0.0, 18.85], [-6.92, 1.63, 18.85], [-6.92, 3.26, 21.16], [0.0, 4.9, 21.16], [0.0, 0.0, 23.47], [-6.92, 1.63, 23.47], [-6.86, 3.43, 25.65], [-0.0, 4.83, 25.72], [-0.52, 5.4, 28.42], [-6.52, 2.71, 28.42], [-2.38, 0.71, 52.19], [-4.72, 0.67, 52.2], [-2.37, 3.98, 50.2], [-1.64, 1.76, 50.2], [-2.37, 0.72, 48.2], [-1.64, 5.03, 48.2], [-2.38, 3.98, 46.2], [-1.64, 1.76, 46.2], [-2.38, 0.72, 44.19], [-1.64, 5.03, 44.19], [-8.53, 1.81, 42.18], [-1.64, 1.76, 42.18], [-2.38, 0.72, 40.18], [-1.64, 5.03, 40.18], [-2.38, 3.98, 38.17], [-1.64, 1.76, 38.17], [-2.38, 0.72, 36.16], [-1.64, 5.03, 36.16], [-2.38, 4.0, 34.16], [-1.65, 1.78, 34.14], [-2.34, 0.78, 32.07], [-1.71, 5.05, 32.14], [-2.37, 4.15, 30.01], [-1.51, 1.99, 30.11], [-1.83, 1.49, 53.4], [-5.26, 6.43, 53.36], [-5.46, 2.89, 52.19], [-7.79, 2.85, 52.2], [-5.45, 6.16, 50.2], [-4.72, 3.93, 50.2], [-5.45, 2.89, 48.2], [-4.71, 0.68, 48.2], [-5.45, 6.16, 46.2], [-4.71, 3.94, 46.2], [-5.45, 2.89, 44.19], [-4.71, 0.67, 44.19], [-2.38, 3.98, 42.18], [-4.71, 3.94, 42.18], [-5.45, 2.89, 40.18], [-4.71, 0.67, 40.18], [-5.45, 6.16, 38.17], [-4.71, 3.94, 38.17], [-5.45, 2.89, 36.16], [-4.71, 0.67, 36.16], [-5.44, 6.14, 34.16], [-4.7, 3.93, 34.18], [-5.41, 2.83, 32.2], [-4.71, 0.61, 32.13], [-5.56, 5.98, 30.21], [-4.77, 3.81, 30.13], [-4.91, 3.67, 53.4], [-8.34, 2.08, 53.36], [-8.54, 5.06, 52.19], [-1.64, 5.03, 52.2], [-8.52, 1.81, 50.2], [-7.79, 6.11, 50.2], [-8.53, 5.07, 48.2], [-7.79, 2.85, 48.2], [-8.53, 1.81, 46.2], [-7.79, 6.11, 46.2], [-8.53, 5.07, 44.19], [-7.79, 2.85, 44.19], [-5.45, 6.16, 42.18], [-7.79, 6.11, 42.18], [-8.53, 5.07, 40.18], [-7.79, 2.85, 40.18], [-8.53, 1.81, 38.17], [-7.79, 6.11, 38.17], [-8.53, 5.07, 36.16], [-7.79, 2.85, 36.16], [-8.54, 1.79, 34.18], [-7.79, 6.12, 34.17], [-8.6, 5.06, 32.21], [-7.74, 2.88, 32.24], [-8.36, 1.81, 30.23], [-7.91, 6.03, 30.17], [-7.99, 5.84, 53.4], [-2.18, 4.26, 53.36]], "largest_force_eV_per_A": 0.024}, "notes_on_the_results": {"warnings": ["r²SCAN inverts InSb's bands, at least with spin–orbit coupling, so its shifts are those of its p and s levels at Γ, which were told apart once beforehand. Its edges are less sure for that.", "Alone, the slab of SiGe has states deep in its gap, as a face that isn't fully reconstructed does. Its bare levels, the dipole and the work may therefore be far from a real surface's, and so may the line-up where the crystals hardly bond.", "In r²SCAN's narrower gaps the two crystals' bands overlap, so charge that passes between them may make the offsets too small.", "The joined cell has rearranged, moving an atom of In in InSb by 1.3 Å, and another search could end elsewhere."]}, "run_times": ["structure search with the learned potential PET-MAD and D3 (118 atoms): 207 s on 16 vCPUs (AMD EPYC).", "r²SCAN+rVV10 potentials and edges of a bulk crystal in our DFT code, 2 runs (2 atoms): 3 to 5 s each on 16 vCPUs (AMD EPYC).", "HSE06 band edges of a bulk crystal in our DFT code, 2 runs (2 atoms): 4 to 6 s each on 16 vCPUs (AMD EPYC).", "r²SCAN+rVV10 relaxation of a slab in our DFT code, 3 runs (40 to 118 atoms): 43 to 372 s each on 16 vCPUs (AMD EPYC, Intel Xeon).", "r²SCAN+rVV10 single point of a slab in our DFT code, 3 runs (40 to 118 atoms): 17 to 94 s each on 16 vCPUs (AMD EPYC)."]}